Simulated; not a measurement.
{"material": "P6₃mc AlN(10-10) on P4₁2₁2 TeO₂(101)", "family": "junctions of semiconductors and insulators", "design": {"substrate": "TeO2", "film": "AlN", "fit": 1}, "method": "One abrupt interface between two stoichiometric slabs in vacuum, at 0 K, with the film strained to the substrate. Indices are on the axes of each space group's standard setting. Each crystal was relaxed beforehand in r²SCAN+rVV10 in VASP. The learned potential PET-MAD ranked its faces and endings, and with D3 chose the arrangement, and but for magnetic metals and some other magnets set the film's thinning and inner displacements and each slab's far face, which DFT holds as they are. r²SCAN+rVV10 in our DFT code (PAW, 480 eV, dipole correction) relaxed up to 6 Å on each side of the interface, and the same atoms of each slab alone, for up to three pairs of endings. The values are those of the pair with the highest work of separation less the cost of its two cuts, which is the potential's less what the bare slabs gain in DFT. Band edges are those of the unstrained bulk crystals in HSE06, plus any spin–orbit shift from r²SCAN in VASP, lined up by the atoms' potentials in each slab's middle, and followed to the interface along any field there.", "check_against_measurements": {"summary": "The valence offsets were compared with published measurements on 103 pairs, whatever face was measured, and the conduction offsets on 40, many of them derived from measured gaps. They were 0.91 and 0.93 eV off (root mean square). Half of the valence offsets were within 0.38 eV, but 19 missed by over 1 eV, and the worst by 3.9 eV. Sorted afterwards, those with a face that is said to be made neutral by a partly filled plane, or with a warning of a field, did no better than predicting no change, and those with a gap of over 6 eV were about 1.2 eV off. The work and the dipole are unchecked. About a fifth of the library was added after this comparison: most of its magnets, ordered alloys and semimetals, every crystal of over 24 atoms, and those with Pr, Nd or a noble gas.", "properties": {"valence offset": {"bar": "missed, with a mean error in a change of 0.92 eV, against a bar of 0.35 and 1.76 for predicting no change", "least_change_taken_as_resolved": "0.95 eV"}, "conduction offset": {"bar": "missed, with a mean error in a change of 0.70 eV, against a bar of 0.35 and 1.42 for predicting no change", "least_change_taken_as_resolved": "0.95 eV"}}}, "warnings": ["Nothing tests how far the two crystals would react in time, or whether this interface could be grown. Other faces, endings or oxygen contents can give very different values."], "caution": "Some of these results are doubtful; see the notes after them.", "substrate": {"formula": "TeO2", "space_group": "P4_12_12", "lattice_lengths_A": [4.776, 4.776, 7.6], "face": "(101)", "cells_in_the_ending": 1, "outer_planes_before_relaxing": "TeO₂, TeO at 0.9 Å, O at 1.2 Å, TeO at 1.7 Å", "on_the_relaxed_bare_face": "each element's outermost atom lies at a depth of 0.0 Å for O and 0.1 Å for Te", "hse06_gap_eV": 4.13, "r2scan_rvv10_gap_without_spin_orbit_coupling_eV": 3.46, "spin_orbit_coupling_included": true, "bare_ionisation_energy_eV": 7.07, "bare_electron_affinity_eV": 2.94}, "film": {"formula": "AlN", "space_group": "P6_3mc", "lattice_lengths_A": [3.102, 3.102, 4.972], "face": "(10-10)", "cells_in_the_ending": 1, "outer_planes_before_relaxing": "AlN, AlN at 0.9 Å, AlN at 2.7 Å", "on_the_relaxed_bare_face": "each element's outermost atom lies at a depth of 0.0 Å for N and 0.2 Å for Al", "note": "The lattice lengths are the unstrained crystal's, and the bare levels the strained film's.", "hse06_gap_eV": 5.64, "r2scan_rvv10_gap_without_spin_orbit_coupling_eV": 4.88, "spin_orbit_coupling_included": false, "bare_ionisation_energy_eV": 6.73, "bare_electron_affinity_eV": 1.09}, "fit": "3 cells of AlN(10-10) on 1 of TeO₂(101), with [0001] along [010], in 42.9 Å² and 144 atoms; the film is strained by −3.5% and −3.9% in the plane and +2.5% along its normal", "values": {"valence_offset_eV": 0.39, "conduction_offset_eV": 1.91, "work_of_separation_J_per_m2": 2.24, "shortest_distance_across_A": 1.74, "interface_dipole_eV": 0.06, "alignment": "staggered (type II), with the lower conduction edge in TeO₂ and the higher valence edge in AlN"}, "standard_errors": {}, "definitions": {"valence_offset_eV": "The film's valence edge less the substrate's.", "conduction_offset_eV": "The film's conduction edge less the substrate's.", "work_of_separation_J_per_m2": "The energy to part the interface into two relaxed slabs, with the film still strained.", "shortest_distance_across_A": "The shortest distance between an atom of the substrate and one of the film.", "interface_dipole_eV": "How far joining raises the film's levels against the substrate's, from where a common vacuum level puts them."}, "search": ["the learned potential PET-MAD, with D3's dispersion, relaxed 32 placings, and has a work of separation of 2.36 J/m² for this one", "TeO₂ ends, before relaxing and in one cell of its face, in TeO₂, TeO at 0.9 Å, O at 1.2 Å, TeO at 1.7 Å", "AlN ends, before relaxing and in one cell of its face, in AlN, AlN at 0.9 Å, AlN at 2.7 Å"], "other_endings": [], "bonding": "shortest distance across 1.74 Å (Al–O, the film's atom first); contacts within 1.17 times their covalent radii and 0.7 Å of both atoms' shortest: Al–O 7.0 per nm² at 1.74–1.82 Å, N–Te 2.3 per nm² at 2.05 Å", "structure": {"cell_A": [[4.776, 0.0, 0.0], [0.0, 8.976, 0.0], [0.0, 0.0, 51.84]], "symbols": "Te O O O Te O O Te O O O Te Te O O O Te O O Te O O O Te Te O O O Te O O Te O O O Te Te O O O Te O O Te O O O Te Te O O O Te O O Te O O O Te Al N Al N Al N Al N Al N Al N Al N Al N Al N Al N Al N Al N Al N Al N Al N Al N Al N Al N Al N Al N Al N Al N Al N Al N Al N Al N Al N Al N Al N Al N Al N Al N Al N Al N Al N Al N Al N Al N Al N Al N Al N Al N", "substrate_atoms": 60, "positions_from_the_learned_potential_A": [[4.73, 7.47, 6.87], [0.72, 5.41, 7.02], [3.87, 0.23, 6.77], [4.03, 2.97, 7.27], [2.68, 1.7, 7.6], [3.37, 6.71, 7.95], [1.03, 8.15, 8.36], [0.17, 4.39, 8.5], [1.56, 3.12, 8.75], [1.62, 5.57, 9.64], [3.11, 1.05, 9.34], [2.27, 7.32, 9.63], [4.69, 1.4, 10.78], [0.66, 7.74, 10.95], [4.13, 3.18, 11.0], [3.63, 5.8, 11.5], [2.5, 4.29, 11.81], [3.54, 0.51, 12.01], [1.16, 1.86, 12.43], [0.11, 7.05, 12.63], [1.23, 5.57, 12.92], [1.73, 8.14, 13.44], [3.04, 3.69, 13.51], [2.28, 0.96, 13.64], [4.67, 3.95, 14.84], [0.66, 1.22, 14.97], [4.12, 5.74, 15.04], [3.62, 8.32, 15.56], [2.5, 6.83, 15.85], [3.54, 3.05, 16.05], [1.16, 4.4, 16.47], [0.11, 0.62, 16.68], [1.23, 8.11, 16.96], [1.73, 1.71, 17.49], [3.04, 6.23, 17.55], [2.28, 3.5, 17.69], [4.67, 6.49, 18.88], [0.66, 3.76, 19.02], [4.12, 8.29, 19.08], [3.62, 1.88, 19.61], [2.5, 0.4, 19.89], [3.54, 5.59, 20.1], [1.16, 6.94, 20.52], [0.01, 3.24, 20.73], [1.19, 1.73, 21.0], [1.67, 4.27, 21.61], [3.08, 8.74, 21.59], [2.23, 6.09, 21.82], [0.12, 0.43, 22.68], [0.85, 6.38, 23.23], [3.92, 2.02, 22.81], [0.25, 4.02, 24.65], [2.02, 3.22, 24.18], [4.35, 8.53, 24.4], [1.42, 1.46, 23.95], [0.19, 5.94, 25.09], [1.98, 5.92, 25.76], [2.39, 0.08, 26.08], [2.42, 2.89, 25.98], [4.09, 0.87, 25.85], [4.07, 1.35, 44.84], [2.33, 1.35, 45.07], [1.82, 8.83, 44.19], [4.74, 8.83, 44.09], [4.18, 8.83, 42.26], [2.33, 8.83, 42.32], [1.81, 7.34, 41.37], [4.72, 7.34, 41.34], [4.19, 1.35, 39.55], [2.33, 1.35, 39.57], [1.8, 8.83, 38.61], [4.72, 8.83, 38.59], [4.19, 8.83, 36.8], [2.33, 8.83, 36.81], [1.8, 7.34, 35.85], [4.72, 7.34, 35.84], [4.19, 1.35, 34.04], [2.33, 1.35, 34.06], [1.8, 8.83, 33.1], [4.72, 8.83, 33.08], [4.19, 8.8, 31.3], [2.33, 8.81, 31.32], [1.8, 7.33, 30.34], [4.71, 7.34, 30.27], [4.2, 1.39, 28.7], [2.35, 1.35, 28.64], [1.81, 8.86, 27.71], [4.73, 8.88, 27.57], [4.07, 4.34, 44.84], [2.33, 4.35, 45.07], [1.82, 2.85, 44.19], [4.74, 2.85, 44.09], [4.18, 2.85, 42.26], [2.33, 2.85, 42.32], [1.81, 1.35, 41.37], [4.72, 1.35, 41.34], [4.19, 4.35, 39.55], [2.33, 4.35, 39.57], [1.8, 2.85, 38.61], [4.72, 2.85, 38.59], [4.19, 2.85, 36.8], [2.33, 2.85, 36.81], [1.8, 1.35, 35.85], [4.72, 1.35, 35.84], [4.19, 4.35, 34.04], [2.33, 4.35, 34.06], [1.8, 2.85, 33.1], [4.72, 2.85, 33.08], [4.19, 2.88, 31.3], [2.33, 2.87, 31.32], [1.8, 1.36, 30.42], [4.73, 1.34, 30.43], [4.2, 4.31, 28.44], [2.34, 4.36, 28.53], [1.77, 2.84, 27.65], [4.75, 2.76, 27.69], [4.07, 7.34, 44.84], [2.33, 7.34, 45.07], [1.82, 5.84, 44.19], [4.74, 5.84, 44.09], [4.18, 5.84, 42.26], [2.33, 5.84, 42.32], [1.81, 4.35, 41.37], [4.72, 4.34, 41.34], [4.19, 7.34, 39.55], [2.33, 7.34, 39.57], [1.8, 5.84, 38.61], [4.72, 5.84, 38.59], [4.19, 5.84, 36.8], [2.33, 5.84, 36.81], [1.8, 4.35, 35.85], [4.72, 4.35, 35.84], [4.19, 7.34, 34.04], [2.33, 7.34, 34.06], [1.8, 5.84, 33.1], [4.72, 5.84, 33.08], [4.19, 5.84, 31.26], [2.33, 5.84, 31.3], [1.8, 4.35, 30.32], [4.71, 4.35, 30.3], [4.18, 7.29, 28.44], [2.32, 7.32, 28.53], [1.8, 5.83, 27.57], [4.71, 5.82, 27.47]], "relaxed_positions_A": [[4.73, 7.47, 6.87], [0.72, 5.41, 7.02], [3.87, 0.23, 6.77], [4.03, 2.97, 7.27], [2.68, 1.7, 7.6], [3.37, 6.71, 7.95], [1.03, 8.15, 8.36], [0.17, 4.39, 8.5], [1.56, 3.12, 8.75], [1.62, 5.57, 9.64], [3.11, 1.05, 9.34], [2.27, 7.32, 9.63], [4.69, 1.4, 10.78], [0.66, 7.74, 10.95], [4.13, 3.18, 11.0], [3.63, 5.8, 11.5], [2.5, 4.29, 11.81], [3.54, 0.51, 12.01], [1.16, 1.86, 12.43], [0.11, 7.05, 12.63], [1.23, 5.57, 12.92], [1.73, 8.14, 13.44], [3.04, 3.69, 13.51], [2.28, 0.96, 13.64], [4.67, 3.95, 14.84], [0.66, 1.22, 14.97], [4.12, 5.74, 15.04], [3.62, 8.32, 15.56], [2.5, 6.83, 15.85], [3.54, 3.05, 16.05], [1.16, 4.4, 16.47], [0.11, 0.62, 16.68], [1.23, 8.11, 16.96], [1.73, 1.71, 17.49], [3.04, 6.23, 17.55], [2.28, 3.5, 17.69], [4.67, 6.49, 18.88], [0.66, 3.76, 19.02], [4.12, 8.29, 19.08], [3.62, 1.88, 19.61], [2.5, 0.4, 19.89], [3.54, 5.59, 20.1], [1.16, 6.94, 20.52], [0.02, 3.23, 20.72], [1.18, 1.73, 21.01], [1.67, 4.28, 21.58], [3.07, 8.74, 21.59], [2.24, 6.08, 21.79], [0.1, 0.41, 22.7], [0.85, 6.35, 23.21], [3.9, 1.98, 22.86], [0.28, 3.99, 24.62], [2.05, 3.18, 24.16], [4.34, 8.49, 24.4], [1.42, 1.44, 23.94], [0.21, 5.9, 25.03], [1.97, 5.92, 25.75], [2.38, 0.05, 26.09], [2.42, 2.86, 25.97], [4.08, 0.83, 25.86], [4.06, 1.35, 44.86], [2.32, 1.35, 45.09], [1.81, 8.83, 44.21], [4.73, 8.83, 44.11], [4.17, 8.83, 42.28], [2.32, 8.83, 42.34], [1.8, 7.33, 41.39], [4.71, 7.33, 41.36], [4.18, 1.35, 39.57], [2.32, 1.35, 39.59], [1.79, 8.83, 38.63], [4.71, 8.83, 38.61], [4.18, 8.83, 36.82], [2.32, 8.83, 36.83], [1.79, 7.33, 35.87], [4.71, 7.33, 35.86], [4.18, 1.35, 34.06], [2.32, 1.35, 34.08], [1.79, 8.83, 33.12], [4.71, 8.83, 33.11], [4.18, 8.8, 31.32], [2.32, 8.81, 31.33], [1.79, 7.32, 30.35], [4.7, 7.34, 30.29], [4.19, 1.4, 28.7], [2.34, 1.35, 28.65], [1.8, 8.85, 27.72], [4.71, 8.88, 27.57], [4.06, 4.34, 44.86], [2.32, 4.34, 45.09], [1.81, 2.84, 44.21], [4.73, 2.84, 44.11], [4.17, 2.84, 42.28], [2.32, 2.84, 42.34], [1.8, 1.35, 41.39], [4.71, 1.35, 41.36], [4.18, 4.34, 39.57], [2.32, 4.34, 39.59], [1.79, 2.85, 38.63], [4.71, 2.84, 38.61], [4.18, 2.84, 36.82], [2.32, 2.85, 36.83], [1.79, 1.35, 35.87], [4.71, 1.35, 35.86], [4.18, 4.34, 34.06], [2.32, 4.34, 34.08], [1.79, 2.85, 33.12], [4.71, 2.84, 33.11], [4.19, 2.87, 31.32], [2.32, 2.87, 31.33], [1.8, 1.35, 30.43], [4.72, 1.33, 30.44], [4.19, 4.31, 28.45], [2.32, 4.35, 28.53], [1.77, 2.83, 27.64], [4.74, 2.76, 27.67], [4.06, 7.33, 44.86], [2.32, 7.33, 45.09], [1.81, 5.84, 44.21], [4.73, 5.84, 44.11], [4.17, 5.84, 42.28], [2.32, 5.84, 42.34], [1.8, 4.34, 41.39], [4.71, 4.34, 41.36], [4.18, 7.33, 39.57], [2.32, 7.33, 39.59], [1.79, 5.84, 38.63], [4.71, 5.84, 38.61], [4.18, 5.84, 36.82], [2.32, 5.84, 36.83], [1.79, 4.34, 35.87], [4.71, 4.34, 35.86], [4.18, 7.33, 34.06], [2.32, 7.33, 34.08], [1.79, 5.84, 33.12], [4.71, 5.84, 33.11], [4.18, 5.83, 31.28], [2.32, 5.84, 31.32], [1.79, 4.35, 30.33], [4.7, 4.35, 30.31], [4.16, 7.28, 28.46], [2.31, 7.32, 28.55], [1.78, 5.83, 27.57], [4.7, 5.82, 27.49]], "largest_force_eV_per_A": 0.04}, "notes_on_the_results": {"warnings": ["The joined cell has rearranged, moving an atom of O in TeO₂ by 2.4 Å, and another search could end elsewhere.", "The crystals have begun to react or mix, and the values include that. These atoms have lost at least half of their shortest bonds to their own crystal, and are bonded to the other: 2 O of TeO₂ (from Te to Al)."]}, "run_times": ["structure search with the learned potential PET-MAD and D3 (144 atoms): 287 s on 16 vCPUs (AMD EPYC).", "r²SCAN+rVV10 potentials and edges of a bulk crystal in our DFT code, 2 runs (4 to 12 atoms): 4 to 5 s each on 16 vCPUs (AMD EPYC).", "HSE06 band edges of a bulk crystal in our DFT code, 2 runs (4 to 12 atoms): 8 to 10 s each on 16 vCPUs (AMD EPYC, Intel Xeon).", "r²SCAN+rVV10 relaxation of a slab in our DFT code, 3 runs (60 to 144 atoms): 73 to 283 s each on 16 vCPUs (AMD EPYC, Intel Xeon).", "r²SCAN+rVV10 single point of a slab in our DFT code, 3 runs (60 to 144 atoms): 89 to 370 s each on 16 vCPUs (AMD EPYC, Intel Xeon)."]}